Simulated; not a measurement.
{"material": "I4mm BaSrTi₂O₆(110) [perovskite (100)] on I-42m Cu₂HgGeS₄(001)", "family": "junctions of semiconductors and insulators", "design": {"substrate": "Cu2HgGeS4", "film": "BaSrTi2O6", "fit": 1}, "method": "One abrupt interface between two stoichiometric slabs in vacuum, at 0 K, with the film strained to the substrate. Indices are on the axes of each space group's standard setting. Each crystal was relaxed beforehand in r²SCAN+rVV10 in VASP. The learned potential PET-MAD ranked its faces and endings, and with D3 chose the arrangement, and but for magnetic metals and some other magnets set the film's thinning and inner displacements and each slab's far face, which DFT holds as they are. r²SCAN+rVV10 in our DFT code (PAW, 480 eV, dipole correction) relaxed up to 6 Å on each side of the interface, and the same atoms of each slab alone, for up to three pairs of endings. The values are those of the pair with the highest work of separation less the cost of its two cuts, which is the potential's less what the bare slabs gain in DFT. Band edges are those of the unstrained bulk crystals in HSE06, plus any spin–orbit shift from r²SCAN in VASP, lined up by the atoms' potentials in each slab's middle, and followed to the interface along any field there.", "check_against_measurements": {"summary": "The valence offsets were compared with published measurements on 103 pairs, whatever face was measured, and the conduction offsets on 40, many of them derived from measured gaps. They were 0.91 and 0.93 eV off (root mean square). Half of the valence offsets were within 0.38 eV, but 19 missed by over 1 eV, and the worst by 3.9 eV. Sorted afterwards, those with a face that is said to be made neutral by a partly filled plane, or with a warning of a field, did no better than predicting no change, and those with a gap of over 6 eV were about 1.2 eV off. The work and the dipole are unchecked. About a fifth of the library was added after this comparison: most of its magnets, ordered alloys and semimetals, every crystal of over 24 atoms, and those with Pr, Nd or a noble gas.", "properties": {"valence offset": {"bar": "missed, with a mean error in a change of 0.92 eV, against a bar of 0.35 and 1.76 for predicting no change", "least_change_taken_as_resolved": "0.95 eV"}, "conduction offset": {"bar": "missed, with a mean error in a change of 0.70 eV, against a bar of 0.35 and 1.42 for predicting no change", "least_change_taken_as_resolved": "0.95 eV"}}}, "warnings": ["Spin–orbit coupling may close or invert Cu₂HgGeS₄'s gap, which these edges don't allow for, so they may be out by a few tenths of an eV.", "BaSrTi₂O₆ is a small ordered cell, which stands for a crystal whose mixed atoms are usually disordered. Its gap and band edges may differ from a random one's by a few tenths of an eV.", "Nothing tests how far the two crystals would react in time, or whether this interface could be grown. Other faces, endings or oxygen contents can give very different values."], "caution": "Some of these results are doubtful; see the notes after them.", "substrate": {"formula": "Cu2HgGeS4", "space_group": "I-42m", "lattice_lengths_A": [5.491, 5.491, 10.44], "face": "(001)", "cells_in_the_ending": 1, "outer_planes_before_relaxing": "Cu, S₂ at 1.2 Å, HgGe at 2.6 Å (the cut goes through a plane of Cu₂, and leaves it partly filled, with Cu)", "on_the_relaxed_bare_face": "each element's outermost atom lies at a depth of 0.0 Å for Cu, 0.1 Å for S, 1.5 Å for Hg and 1.6 Å for Ge", "hse06_gap_eV": 1.08, "r2scan_rvv10_gap_without_spin_orbit_coupling_eV": 0.31, "spin_orbit_coupling_included": true, "bare_ionisation_energy_eV": 5.49, "bare_electron_affinity_eV": 4.41}, "film": {"formula": "BaSrTi2O6", "space_group": "I4mm", "lattice_lengths_A": [5.577, 5.577, 7.928], "face": "(110)", "cells_in_the_ending": 1, "outer_planes_before_relaxing": "Ti₂O₄, BaSrO₂ at 2.0 Å", "on_the_relaxed_bare_face": "each element's outermost atom lies at a depth of 0.0 Å for O, 0.1 Å for Ti, 1.9 Å for Sr and 1.9 Å for Ba", "note": "The lattice lengths are the unstrained crystal's, and the bare levels the strained film's.", "hse06_gap_eV": 3.31, "r2scan_rvv10_gap_without_spin_orbit_coupling_eV": 2.23, "spin_orbit_coupling_included": true, "bare_ionisation_energy_eV": 7.39, "bare_electron_affinity_eV": 4.08}, "fit": "1 cell of BaSrTi₂O₆(110) on 1 of Cu₂HgGeS₄(001), with [1-1-1] along [100], in 30.2 Å² and 90 atoms; the film is strained by −1.5% and −2.1% in the plane and +1.4% along its normal", "values": {"valence_offset_eV": -1.59, "conduction_offset_eV": 0.63, "work_of_separation_J_per_m2": 0.87, "shortest_distance_across_A": 1.93, "interface_dipole_eV": 0.31, "alignment": "straddling (type I), with the lower conduction edge in Cu₂HgGeS₄ and the higher valence edge in Cu₂HgGeS₄"}, "standard_errors": {"work_of_separation_J_per_m2": 0.03, "valence_offset_eV": 0.36, "conduction_offset_eV": 0.36, "interface_dipole_eV": 1.27}, "definitions": {"valence_offset_eV": "The film's valence edge less the substrate's.", "conduction_offset_eV": "The film's conduction edge less the substrate's.", "work_of_separation_J_per_m2": "The energy to part the interface into two relaxed slabs, with the film still strained.", "shortest_distance_across_A": "The shortest distance between an atom of the substrate and one of the film.", "interface_dipole_eV": "How far joining raises the film's levels against the substrate's, from where a common vacuum level puts them.", "standard_errors": "Rough allowances for tied endings, a field in a slab, charge in r²SCAN's bands or a semimetal's gap on the k-mesh. They aren't statistical, and leave out the method's own error."}, "search": ["the learned potential PET-MAD, with D3's dispersion, relaxed 32 placings of 2 pairs of endings, and has a work of separation of 0.87 J/m² for this one", "Cu₂HgGeS₄ ends, before relaxing and in one cell of its face, in Cu, S₂ at 1.2 Å, HgGe at 2.6 Å (the cut goes through a plane of Cu₂, and leaves it partly filled, with Cu)", "BaSrTi₂O₆ ends, before relaxing and in one cell of its face, in Ti₂O₄, BaSrO₂ at 2.0 Å", "BaSrTi₂O₆'s indices are on its ordered cell's axes, and its (110) is the (100) face of its parent perovskite"], "other_endings": ["in the same DFT with BaSrTi₂O₆ ending in BaSrO₂, Ti₂O₄ at 2.0 Å, which ranks 0.05 J/m² behind: valence offset −0.87 eV, conduction offset +1.35 eV, dipole −2.23 eV and work of separation 0.81 J/m², with a bare ionisation energy of 4.13 eV for BaSrTi₂O₆ and O–Cu nearest across (its joined cell's furthest atom, of Cu, moved 0.35 Å; less sure, for a field in a slab)", "another pair of endings ties with the first, in this ranking or in the potential's alone, so its values could have come first"], "bonding": "shortest distance across 1.93 Å (O–Cu, the film's atom first); contacts within 1.17 times their covalent radii and 0.7 Å of both atoms' shortest: O–Cu 3.3 per nm² at 1.93 Å, Ti–S 6.6 per nm² at 2.76–2.78 Å", "structure": {"cell_A": [[5.491, 0.0, 0.0], [0.0, 5.491, 0.0], [0.0, 0.0, 57.6]], "symbols": "Cu S S Hg Ge S S Cu Cu S S Hg Ge S S Cu Cu S S Hg Ge S S Cu Cu S S Hg Ge S S Cu Cu S S Hg Ge S S Cu Ba Sr O O O Ti Ti O O O Ba Sr O O O Ti Ti O O O Ba Sr O O O Ti Ti O O O Ba Sr O O O Ti Ti O O O Ba Sr O O O Ti Ti O O O", "substrate_atoms": 40, "positions_from_the_learned_potential_A": [[0.0, 2.76, 6.59], [3.84, 1.44, 6.73], [1.67, 4.07, 6.72], [5.49, 5.49, 8.06], [2.75, 2.75, 8.19], [1.49, 1.5, 9.58], [4.0, 3.99, 9.58], [2.75, 5.49, 10.76], [0.0, 2.74, 10.77], [1.24, 4.26, 11.96], [4.26, 1.24, 11.96], [2.75, 2.75, 13.37], [0.0, 0.0, 13.37], [4.26, 4.26, 14.79], [1.24, 1.24, 14.79], [0.0, 2.75, 15.98], [2.75, 0.0, 15.98], [3.98, 1.51, 17.18], [1.51, 3.98, 17.18], [0.0, 0.0, 18.59], [2.75, 2.75, 18.59], [1.51, 1.51, 20.01], [3.98, 3.98, 20.01], [2.75, 0.0, 21.2], [0.0, 2.75, 21.2], [1.24, 4.26, 22.4], [4.26, 1.24, 22.4], [2.75, 2.75, 23.81], [0.0, 0.0, 23.81], [4.26, 4.26, 25.23], [1.24, 1.24, 25.23], [0.0, 2.74, 26.41], [2.74, 5.48, 26.42], [3.97, 1.53, 27.59], [1.51, 3.97, 27.6], [0.0, 0.02, 28.97], [2.75, 2.75, 29.04], [1.57, 1.41, 30.38], [3.93, 4.09, 30.38], [0.03, 2.77, 31.14], [4.06, 1.32, 51.01], [1.31, 4.06, 50.72], [1.32, 1.31, 50.97], [4.08, 4.06, 50.97], [5.44, 2.68, 49.02], [1.31, 1.32, 49.05], [4.06, 4.06, 49.05], [5.44, 5.43, 49.02], [2.7, 2.68, 49.03], [2.7, 5.43, 49.03], [1.31, 4.06, 46.98], [4.05, 1.32, 46.98], [4.07, 4.06, 47.0], [1.32, 1.31, 47.0], [2.71, 5.42, 45.02], [4.03, 4.07, 45.02], [1.29, 1.32, 45.02], [2.72, 2.67, 45.04], [5.47, 5.41, 45.01], [5.46, 2.68, 45.02], [4.06, 1.32, 43.02], [1.3, 4.06, 43.02], [1.33, 1.32, 43.02], [4.07, 4.05, 43.02], [5.46, 2.68, 41.02], [1.29, 1.32, 41.02], [4.03, 4.07, 41.02], [5.47, 5.41, 41.04], [2.72, 2.67, 41.01], [2.71, 5.42, 41.02], [1.31, 4.06, 39.02], [4.04, 1.32, 39.02], [4.07, 4.07, 39.02], [1.32, 1.31, 39.02], [2.7, 5.44, 37.04], [4.04, 4.05, 37.05], [1.29, 1.3, 37.05], [2.7, 2.7, 37.03], [5.45, 5.44, 37.05], [5.44, 2.69, 37.04], [4.06, 1.31, 35.02], [1.28, 4.03, 34.96], [1.3, 1.31, 35.04], [4.1, 4.08, 35.05], [5.49, 2.75, 33.09], [1.3, 1.22, 33.13], [3.97, 4.03, 33.14], [5.48, 5.47, 33.0], [2.71, 2.74, 33.11], [2.69, 5.44, 33.13]], "relaxed_positions_A": [[0.0, 2.76, 6.59], [3.84, 1.44, 6.73], [1.67, 4.07, 6.72], [5.49, 5.49, 8.06], [2.75, 2.75, 8.19], [1.49, 1.5, 9.58], [4.0, 3.99, 9.58], [2.75, 5.49, 10.76], [0.0, 2.74, 10.77], [1.24, 4.26, 11.96], [4.26, 1.24, 11.96], [2.75, 2.75, 13.37], [0.0, 0.0, 13.37], [4.26, 4.26, 14.79], [1.24, 1.24, 14.79], [0.0, 2.75, 15.98], [2.75, 0.0, 15.98], [3.98, 1.51, 17.18], [1.51, 3.98, 17.18], [0.0, 0.0, 18.59], [2.75, 2.75, 18.59], [1.51, 1.51, 20.01], [3.98, 3.98, 20.01], [2.75, 0.0, 21.2], [0.0, 2.75, 21.2], [1.24, 4.26, 22.4], [4.26, 1.24, 22.4], [2.75, 2.75, 23.81], [0.0, 0.0, 23.81], [4.26, 4.26, 25.23], [1.24, 1.24, 25.23], [-0.0, 2.74, 26.41], [2.74, 5.49, 26.42], [3.98, 1.52, 27.59], [1.51, 3.97, 27.6], [0.01, 0.01, 28.98], [2.75, 2.75, 29.02], [1.56, 1.42, 30.38], [3.93, 4.08, 30.38], [0.02, 2.78, 31.18], [4.06, 1.31, 51.02], [1.31, 4.06, 50.74], [1.32, 1.31, 50.99], [4.08, 4.06, 50.99], [5.44, 2.68, 49.04], [1.31, 1.31, 49.07], [4.06, 4.06, 49.07], [5.44, 5.43, 49.04], [2.7, 2.68, 49.04], [2.7, 5.43, 49.04], [1.31, 4.06, 47.0], [4.05, 1.32, 47.0], [4.07, 4.06, 47.02], [1.32, 1.31, 47.02], [2.71, 5.42, 45.04], [4.03, 4.07, 45.04], [1.29, 1.32, 45.04], [2.72, 2.67, 45.05], [5.47, 5.41, 45.03], [5.46, 2.68, 45.04], [4.06, 1.31, 43.04], [1.3, 4.06, 43.04], [1.33, 1.32, 43.04], [4.07, 4.05, 43.04], [5.46, 2.68, 41.04], [1.29, 1.32, 41.04], [4.03, 4.07, 41.04], [5.47, 5.41, 41.06], [2.72, 2.67, 41.03], [2.71, 5.42, 41.04], [1.31, 4.06, 39.04], [4.04, 1.32, 39.04], [4.07, 4.07, 39.04], [1.32, 1.31, 39.04], [2.71, 5.45, 37.06], [4.04, 4.05, 37.06], [1.29, 1.3, 37.07], [2.7, 2.7, 37.04], [5.45, 5.44, 37.06], [5.44, 2.69, 37.06], [4.06, 1.32, 35.03], [1.28, 4.03, 34.98], [1.3, 1.31, 35.06], [4.11, 4.08, 35.06], [5.48, 2.75, 33.11], [1.3, 1.23, 33.15], [3.96, 4.04, 33.15], [5.47, 5.47, 33.0], [2.71, 2.73, 33.12], [2.69, 5.44, 33.17]], "largest_force_eV_per_A": 0.027}, "notes_on_the_results": {"known_limit": "Our DFT code often warns that a k-mesh, which is shifted off Γ, lacks the crystal's symmetry. For 107 bulk crystals with that warning, the HSE06 gaps were within 0.1 eV of VASP's. Its effect on the slabs is untested. ", "warnings": ["Cu₂HgGeS₄'s bare levels, and so the dipole, are those of its partly filled plane, and may be far from a real surface's. So may the line-up, where the crystals hardly bond."]}, "run_times": ["structure search with the learned potential PET-MAD and D3 (90 atoms): 287 s on 16 vCPUs (AMD EPYC).", "r²SCAN+rVV10 potentials and edges of a bulk crystal in our DFT code, 2 runs (8 to 10 atoms): 6 to 10 s each on 16 vCPUs (AMD EPYC).", "HSE06 band edges of a bulk crystal in our DFT code, 2 runs (8 to 10 atoms): 11 to 14 s each on 16 vCPUs (AMD EPYC).", "r²SCAN+rVV10 relaxation of a slab in our DFT code, 5 runs (40 to 90 atoms): 55 to 957 s each on 16 vCPUs (AMD EPYC, Intel Xeon).", "r²SCAN+rVV10 single point of a slab in our DFT code, 5 runs (40 to 90 atoms): 22 to 157 s each on 16 vCPUs (AMD EPYC, Intel Xeon)."]}